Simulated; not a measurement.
{"property": "nucleation of a metal on a surface: a small cluster", "metal": "Ru", "atoms": 3, "substrate": "4H-SiC(0001), with one H on each top Si atom", "series": ["Ru clusters on 4H-SiC(0001), with one H on each top Si atom, by the number of atoms", "Clusters of 3 atoms on 4H-SiC(0001), with one H on each top Si atom, by the metal", "Clusters of 3 Ru atoms, by the substrate"], "slab": "The slab was cut from the bulk crystal, with 4 bilayers and an H-capped back. The lowest bilayer and its H are held. Its cell has 120 atoms. It ends on a hexagonally stacked bilayer, which is one of this polytype's two sorts of terrace.", "method": "Plane-wave PAW DFT, with a dipole correction, a 2×2 k-mesh and 0.03 eV of Gaussian smearing, from which the energies are extrapolated to none. r²SCAN+rVV10 (cutoff 510 eV) chose the structures. PBEsol (510 eV) and rev-vdW-DF2 (510 eV) relaxed those again wherever they give a value, with no wider search. All are on r²SCAN+rVV10's lattice. In the DFT code each final energy had a search for lower electronic states with collinear spins, which doesn't try every magnetic order. There is no spin–orbit, zero-point or thermal term, and no vibrations were calculated. The free atom is in each method's lowest state, which needn't be the real atom's.", "search": "The learned potentials PET-MAD-S v1.6.0 and PET-OMat-S v1.0.0 (with D3) and a third one relaxed 594 random, grown and altered starts, some of them as deep as the lone adatom, and any that split or came within 4.3 Å of its periodic image was dropped. r²SCAN+rVV10 at 450 eV on a 1×1 k-mesh shifted off Γ began to relax 16 of their low structures, and went on with 3, of which 1 had the full settings. A potential also chose some of the relaxations' steps, but every structure here ends on DFT's own forces (at most 0.06 eV/Å, or 0.08 in the other relaxed methods). The lone adatom was relaxed from a structure that another search had found.", "definitions": "On the learned potentials most of this metal's clusters break bonds of this surface, so flat and heaped ones aren't compared. The energies are of the lowest structure that was met by relaxing clusters onto the surface, and include any reaction, so the binding against free atoms is only a lower bound. A positive binding is a gain.", "known_errors": "This method missed our own marks against measurements. In r²SCAN+rVV10, dimers' binding on metals had a median error of 47% (0.09 eV; always guessing the measured median gives 34%), too strong in 6 of 14, with the right sign in 10 of 11 changes over 0.1 eV. Lone atoms' binding, nearly all on metals, had a median error of 26% (0.53 eV; always guessing the measured median gives 15%), too strong in 21 of 26, with the right sign in 48 of 62 changes over 0.1 eV. Whether the flat cluster of six is the lower gave the observed wetting in 50 of 59 pairs, and wrongly said 'wets' in 9 and 'does not wet' in 0, while guessing that metals alone are wetted gets 50. No nitride, silica or passivated face was among these. A search of twice the effort from another seed, on 5 random pairs of this sort, ended over 0.1 eV lower for 3 of 10 structures and as much higher for 1 (by at most 0.6 eV, or 4% of that one's binding against free atoms).", "doubts": ["Some of these results are doubtful; see the notes after them."], "energies_eV": {"binding per atom, against lone adatoms": {"r²SCAN+rVV10": 0.65, "PBEsol": 0.47, "rev-vdW-DF2": 0.55}, "energy per atom over the bulk metal": {"r²SCAN+rVV10": 2.38, "PBEsol": 2.21, "rev-vdW-DF2": 2.45}, "binding per atom, against free atoms": {"r²SCAN+rVV10": 4.29, "PBEsol": 5.56, "rev-vdW-DF2": 4.71}}, "agreement_on_the_sign": {"binding per atom, against lone adatoms": "all 3 methods agree"}, "structures_in_r²SCAN+rVV10": {"surface_cell_ang": [[10.65, 0.0], [-5.33, 9.22]], "lowest": {"shape": "planar", "distances_between_neighbours_ang": [2.83, 2.83, 2.87], "each_atom's_nearest_in_the_slab_ang": ["H 1.60, H 1.76, H 1.82, C 2.34, Si 2.37, Si 2.39, Si 2.48", "H 1.60, H 1.76, H 1.83, C 2.34, Si 2.37, Si 2.39, Si 2.47", "H 1.84, H 1.88, Si 2.36, Si 2.36, C 2.39, Si 2.55"], "heights_over_the_clean_slab's_highest_atom_but_H_ang": [1.62, 1.62, 1.65], "slab_bonds_parted": {"H–Si": 3}, "largest_move_of_a_slab_atom_but_H_ang": 0.11, "bader_charge_e": -0.46, "atoms'_Hirshfeld_moments_muB": [0.2, 0.2, 1.3], "moment_of_the_cell_muB": 2.0, "highest_filled_and_lowest_empty_level_on_the_mesh_from_the_vacuum_eV": [-5.58, -4.72], "binding_within_the_cluster_lifted_off_and_frozen_eV": 4.4, "binding_of_that_frozen_cluster_to_the_slab_eV": 8.48, "distance_to_its_periodic_image_ang": 8.3, "atoms_from_its_middle_ang": ["Ru 0.81 1.43 -0.01", "Ru 0.81 -1.43 -0.01", "Ru -1.62 0.00 0.02"], "nearest_slab_atoms_ang": ["H 0.84 -1.54 1.59", "H 0.84 1.54 1.59", "H 1.63 -2.99 0.00", "H 1.63 2.99 0.00", "H 0.07 0.00 0.84", "H -3.46 0.00 -0.03", "C 0.85 1.53 -2.35", "C 0.85 -1.53 -2.35", "Si -0.94 -1.54 -1.63", "Si -0.94 1.54 -1.63", "Si 1.77 0.00 -1.63", "C -1.82 0.00 -2.36", "Si 1.71 -3.03 -1.67", "Si 1.71 3.03 -1.68", "Si -3.54 0.00 -1.67"]}}, "lone_adatom": {"binding_against_the_free_atom_eV": {"r²SCAN+rVV10": 3.64, "PBEsol": 5.08, "rev-vdW-DF2": 4.16}, "in_r²SCAN+rVV10": {"each_atom's_nearest_in_the_slab_ang": ["H 1.58, H 1.61, Si 2.30, Si 2.30, C 2.31, Si 2.48"], "heights_over_the_clean_slab's_highest_atom_but_H_ang": [1.57], "slab_bonds_parted": {"H–Si": 2}, "largest_move_of_a_slab_atom_but_H_ang": 0.13, "bader_charge_e": -0.41, "atoms'_Hirshfeld_moments_muB": [0.0], "moment_of_the_cell_muB": 0.0, "highest_filled_and_lowest_empty_level_on_the_mesh_from_the_vacuum_eV": [-6.23, -3.99]}}, "free_atom's_unpaired_electrons": {"r²SCAN+rVV10": 4.0, "PBEsol": 4.0, "rev-vdW-DF2": 4.0, "HSE06+D3(BJ)": 4.0}, "bulk_metal_cohesive_energy_eV": {"r²SCAN+rVV10": 6.67, "PBEsol": 7.77, "rev-vdW-DF2": 7.16}, "clean_slab_in_r²SCAN+rVV10": {"band_edges_from_the_vacuum_on_a_3x3_mesh_through_Gamma_eV": [-6.13, -3.29]}, "other_runs": "Those of the lone adatom, the clean slab and the other references are in this pair's record of two atoms, and each smaller cluster's in its own.", "notes_on_the_results": {"doubts": ["On the learned potentials, bonds of the slab parted under 100% of the clusters of four that were let down on it. Such structures are many, so a lower one may well have been missed, for the lone adatom too."]}, "run_times": ["relaxations with a learned potential, and not DFT, 2 runs (123 atoms): 16 to 22 s each on one shared H100.", "search for a cluster's structures on the learned potential PET-MAD-S v1.6.0 (123 atoms): 1,900 s on 8 vCPUs (AMD EPYC).", "search for a cluster's structures on the learned potential PET-OMat-S v1.0.0 (123 atoms): 1,739 s on 8 vCPUs (AMD EPYC).", "r²SCAN+rVV10 points of a first look at a cluster, in the DFT code, 3 runs (123 atoms): 129 to 235 s each on 8 vCPUs (AMD EPYC, Intel Xeon).", "r²SCAN+rVV10 points of a first look at a cluster (first steps chosen on PET-MAD-S v1.6.0, corrected to them), in the DFT code, 4 runs (123 atoms): 204 to 692 s each on 8 vCPUs (AMD EPYC, Intel Xeon).", "r²SCAN+rVV10 points of a first look at a cluster (first steps chosen on PET-OMat-S v1.0.0, corrected to them), in the DFT code (123 atoms): 463 s on 8 vCPUs (Intel Xeon).", "r²SCAN+rVV10 points that relax a cluster (first steps chosen on PET-OMat-S v1.0.0, corrected to them), in the DFT code (123 atoms): 38 s on 8 vCPUs (AMD EPYC).", "r²SCAN+rVV10 points that relax a cluster (first steps chosen on PET-MAD-S v1.6.0, corrected to them), in the DFT code (123 atoms): 94 s on 8 vCPUs (AMD EPYC).", "r²SCAN+rVV10 points that relax a cluster, with the search for lower states (first steps chosen on PET-OMat-S v1.0.0, corrected to them), in the DFT code (123 atoms): 229 s on 16 vCPUs (Intel Xeon).", "search for a cluster's structures at the lone adatom's depth, on the learned potential PET-MAD-S v1.6.0, 2 runs (123 atoms): 101 to 120 s each on 16 vCPUs (Intel Xeon).", "search for a cluster's structures at the lone adatom's depth, on the learned potential PET-OMat-S v1.0.0, 2 runs (123 atoms): 154 to 204 s each on 16 vCPUs (AMD EPYC).", "r²SCAN+rVV10 points of a first look at a cluster (first steps chosen on PET-MAD-S v1.6.0, corrected to them), in the DFT code, 3 runs (123 atoms): 35 to 65 s each on one H100.", "r²SCAN+rVV10 points of a first look at a cluster (first steps chosen on PET-OMat-S v1.0.0, corrected to them), in the DFT code, 4 runs (123 atoms): 25 to 43 s each on one H100.", "r²SCAN+rVV10 points that relax a cluster (first steps chosen on PET-OMat-S v1.0.0, corrected to them), in the DFT code (123 atoms): 14 s on one H100.", "PBEsol points that relax a cluster, with the search for lower states (first steps chosen on PET-OMat-S v1.0.0, corrected to them), in the DFT code (123 atoms): 284 s on 16 vCPUs (Intel Xeon).", "rev-vdW-DF2 points that relax a cluster, with the search for lower states (first steps chosen on PET-OMat-S v1.0.0, corrected to them), in the DFT code (123 atoms): 86 s on 16 vCPUs (AMD EPYC).", "r²SCAN+rVV10 single points of a cluster lifted off its slab, with the search for lower states, in the DFT code (3 atoms): 163 s on 8 vCPUs (AMD EPYC)."]}